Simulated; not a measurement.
{"material": "Fd-3m PrMg₂(110) on F-43m BAs(110)", "family": "metals on semiconductors and insulators", "design": {"substrate": "BAs", "film": "PrMg2", "fit": 1}, "method": "One abrupt interface between two stoichiometric slabs in vacuum, at 0 K, with the film strained to the substrate. Indices are on the axes of each space group's standard setting. Each crystal was relaxed beforehand in r²SCAN+rVV10 in VASP. The learned potential PET-MAD ranked its faces and endings, and with D3 chose the arrangement, and but for magnetic metals and some other magnets set the film's thinning and inner displacements and each slab's far face, which DFT holds as they are. r²SCAN+rVV10 in our DFT code (PAW, 480 eV, dipole correction) relaxed up to 6 Å on each side of the interface, and the same atoms of each slab alone, for up to three pairs of endings. The values are those of the pair with the highest work of separation less the cost of its two cuts, which is the potential's less what the bare slabs gain in DFT. Band edges are those of the unstrained bulk crystals in HSE06, plus any spin–orbit shift from r²SCAN in VASP, lined up by the atoms' potentials in each slab's middle, and followed to the interface along any field there.", "check_against_measurements": {"summary": "The barriers were compared with published measurements on 249 pairs, whatever face was measured and with a pair's two barriers related by its measured gap, and were 0.45 eV off for electrons and 0.53 for holes (root mean square), with the largest misses on wide gaps. Their differences between two substrates under one metal beat predicting none, though for electrons only narrowly without the gaps of over 5 eV, but those between two metals on one substrate didn't: they were 0.44 eV off against 0.38, though 70% of those measured at 0.2 eV or more had the right sign. The works were compared with those of 62 pairs, mostly from liquid drops on ceramics or glass and then raised by 28% (the median by which the solid metals' calculated surface energies exceed their liquids' measured surface tensions), and were 0.76 J/m² too high on average, most of all on nitrides, SiC and diamond, and their differences were worse than predicting none (1.04 against 0.54 J/m²). The dipole is unchecked. Where two metals' barriers were calculated to differ by 0.65 eV or more, the measured difference was typically a third of that, so a ranking of metals is the calculation's, and may not hold in real contacts. The 25 electron barriers that were calculated at 0.6 eV or less, with 1.5 eV or more for holes, were 0.5 eV too low on average. About a fifth of the library was added after this comparison: most of its magnets, ordered alloys and semimetals, every crystal of over 24 atoms, and those with Pr, Nd or a noble gas. Eleven electron barriers with those metals, seven of them Cr's, were then 0.77 eV off, or 0.43 without Cr on BN, which was 2.2 eV too low. Three more were stopped unfinished.", "properties": {"electron barrier": {"bar": "missed, with an error in a change of substrate of 0.63 eV, against a bar of 0.40 and 1.31 for predicting no change", "least_change_taken_as_resolved": "0.65 eV"}, "hole barrier": {"bar": "missed, with an error in a change of substrate of 0.80 eV, against a bar of 0.40 and 1.71 for predicting no change", "least_change_taken_as_resolved": "0.8 eV"}}, "failed": {"a barrier's change between two metals on one substrate": "an error of 0.44 eV, against a bar of 0.40 and 0.38 for predicting no change", "work of separation": "an error in a change of 1.04 J/m², against a bar of 0.45 and 0.54 for predicting no change"}}, "known_limit": "Against measurements of liquid metals on crystals with a gap, this method's works of separation did worse than predicting no change. They are those of ideal, clean faces, and can be many times the measured ones, above all on diamond, SiC and nitrides. Our DFT code often warns that a k-mesh, which is shifted off Γ, lacks the crystal's symmetry. For 107 bulk crystals with that warning, the HSE06 gaps were within 0.1 eV of VASP's. Its effect on the slabs is untested.", "warnings": ["The 4f electrons of Pr are held in the core, as for a trivalent atom, by pslibrary's PAW files with an added f projector that was set by agreement with VASP.", "Nothing tests how far the two crystals would react in time, or whether this interface could be grown. Other faces, endings or oxygen contents can give very different values."], "substrate": {"formula": "BAs", "space_group": "F-43m", "lattice_lengths_A": [4.78, 4.78, 4.78], "face": "(110)", "cells_in_the_ending": 1, "outer_planes_before_relaxing": "BAs, BAs at 1.7 Å", "on_the_relaxed_bare_face": "each element's outermost atom lies at a depth of 0.0 Å for As and 0.5 Å for B", "hse06_gap_eV": 1.75, "r2scan_rvv10_gap_without_spin_orbit_coupling_eV": 1.34, "spin_orbit_coupling_included": true, "bare_ionisation_energy_eV": 5.45, "bare_electron_affinity_eV": 3.69}, "film": {"formula": "PrMg2", "space_group": "Fd-3m", "lattice_lengths_A": [8.689, 8.689, 8.689], "face": "(110)", "cells_in_the_ending": 1, "outer_planes_before_relaxing": "Pr₂Mg₂, Mg₂ at 1.5 Å", "on_the_relaxed_bare_face": "each element's outermost atom lies at a depth of 0.0 Å for Mg and 0.1 Å for Pr", "note": "The lattice lengths are the unstrained crystal's, and the bare levels the strained film's.", "bare_work_function_eV": 3.35}, "fit": "1 cell of PrMg₂(110) on 3 of BAs(110), with [1-10] along [1-1-2], in 48.5 Å² and 108 atoms; the film is strained by −4.7% and −4.7% in the plane and +4.1% along its normal", "values": {"electron_barrier_eV": 1.33, "hole_barrier_eV": 0.43, "work_of_separation_J_per_m2": 2.49, "shortest_distance_across_A": 2.45, "interface_dipole_eV": -1.66}, "standard_errors": {"work_of_separation_J_per_m2": 0.06, "electron_barrier_eV": 0.13, "hole_barrier_eV": 0.13, "interface_dipole_eV": 0.27, "shortest_distance_across_A": 0.07}, "definitions": {"electron_barrier_eV": "The substrate's conduction edge less the Fermi level.", "hole_barrier_eV": "The Fermi level less the substrate's valence edge.", "work_of_separation_J_per_m2": "The energy to part the interface into two relaxed slabs, with the film still strained.", "shortest_distance_across_A": "The shortest distance between an atom of the substrate and one of the film.", "interface_dipole_eV": "How far joining raises the film's levels against the substrate's, from where a common vacuum level puts them.", "standard_errors": "Rough allowances for tied endings, a field in a slab, charge in r²SCAN's bands or a semimetal's gap on the k-mesh. They aren't statistical, and leave out the method's own error."}, "search": ["the learned potential PET-MAD, with D3's dispersion, relaxed 32 placings of 3 pairs of endings, and has a work of separation of 2.55 J/m² for this one", "BAs ends, before relaxing and in one cell of its face, in BAs, BAs at 1.7 Å", "PrMg₂ ends, before relaxing and in one cell of its face, in Pr₂Mg₂, Mg₂ at 1.5 Å", "the potential has no spin, and was given La in place of Pr"], "other_endings": ["in the same DFT with PrMg₂ ending in Mg₂, Pr₂Mg₂ at 1.5 Å, which ranks 0.10 J/m² behind: electron barrier 1.06 eV, hole barrier 0.69 eV, dipole −1.13 eV and work of separation 2.38 J/m², with a bare work function of 3.62 eV for PrMg₂ and Mg–B nearest across (its joined cell's furthest atom, of Mg, moved 0.84 Å)", "in the same DFT with PrMg₂ ending in Mg, Pr₂Mg₂ at 1.5 Å (the cut goes through a plane of Mg₂, and leaves it partly filled, with Mg), which ranks 0.19 J/m² behind: electron barrier 1.28 eV, hole barrier 0.48 eV, dipole −1.34 eV and work of separation 2.29 J/m², with a bare work function of 3.62 eV for PrMg₂ and Mg–B nearest across (its joined cell's furthest atom, of Mg, moved 0.78 Å)", "another pair of endings ties with the first, in this ranking or in the potential's alone, so its values could have come first"], "bonding": "shortest distance across 2.45 Å (Mg–B, the film's atom first); contacts within 1.17 times their covalent radii and 0.7 Å of both atoms' shortest: Mg–B 6.2 per nm² at 2.45–2.59 Å, Mg–As 8.3 per nm² at 2.71–2.91 Å, Pr–B 8.3 per nm² at 2.74–2.85 Å, Pr–As 6.2 per nm² at 2.85–3.07 Å", "structure": {"cell_A": [[3.38, 4.78, 0.0], [-6.761, 4.78, 0.0], [0.0, 0.0, 50.4]], "symbols": "B As B As B As B As B As B As B As B As B As B As B As B As B As B As B As B As B As B As B As B As B As B As B As B As B As B As B As B As B As B As B As B As B As B As B As B As B As B As B As B As B As B As Mg Mg Pr Pr Mg Mg Mg Mg Pr Pr Mg Mg Mg Mg Pr Pr Mg Mg Mg Mg Pr Pr Mg Mg", "substrate_atoms": 84, "positions_from_the_learned_potential_A": [[-1.69, 6.9, 8.11], [-3.38, 5.9, 7.58], [-3.38, 9.56, 9.41], [-5.07, 3.61, 9.42], [-1.69, 7.16, 11.13], [-3.38, 5.97, 11.11], [-3.38, 4.78, 12.8], [-1.69, 8.37, 12.8], [-1.69, 7.17, 14.49], [-3.38, 5.98, 14.49], [-3.38, 4.78, 16.18], [-5.07, 3.59, 16.18], [-1.69, 7.17, 17.87], [-3.38, 5.98, 17.87], [-3.38, 9.56, 19.56], [-5.07, 3.59, 19.56], [-1.69, 7.17, 21.25], [-3.38, 5.98, 21.25], [-3.38, 4.78, 22.94], [-5.07, 3.59, 22.94], [-1.69, 7.17, 24.63], [-3.38, 5.98, 24.63], [-3.37, 4.77, 26.3], [-5.07, 3.59, 26.3], [-1.69, 7.16, 27.99], [-3.37, 5.97, 27.99], [-3.38, 4.8, 29.66], [-5.1, 3.69, 29.59], [-5.07, 6.9, 8.11], [-0.0, 1.12, 7.58], [-0.0, 4.78, 9.41], [1.69, 3.61, 9.42], [-5.07, 7.16, 11.13], [0.0, 1.19, 11.11], [0.0, 0.0, 12.8], [1.69, 3.59, 12.8], [1.69, 2.39, 14.49], [0.0, 1.2, 14.49], [0.0, 0.0, 16.18], [1.69, 3.59, 16.18], [-5.07, 7.17, 17.87], [0.0, 1.2, 17.87], [-0.0, 4.78, 19.56], [1.69, 3.59, 19.56], [1.69, 2.39, 21.25], [0.0, 1.2, 21.25], [0.0, 0.0, 22.94], [1.69, 3.59, 22.94], [-5.07, 7.17, 24.63], [-0.0, 1.2, 24.63], [3.37, 4.77, 26.31], [1.69, 3.58, 26.32], [-5.08, 7.12, 27.98], [-0.03, 1.19, 28.0], [3.31, 4.81, 29.69], [1.74, 3.44, 29.73], [-1.69, 2.12, 8.11], [-0.0, 5.9, 7.58], [-3.38, 4.78, 9.41], [-1.69, 3.61, 9.42], [-1.69, 2.38, 11.13], [0.0, 5.97, 11.11], [0.0, 4.78, 12.8], [-1.69, 3.59, 12.8], [-1.69, 2.39, 14.49], [0.0, 5.98, 14.49], [0.0, 4.78, 16.18], [-1.69, 3.59, 16.18], [-1.69, 2.39, 17.87], [0.0, 5.98, 17.87], [-3.38, 4.78, 19.56], [-1.69, 3.59, 19.56], [-1.69, 2.39, 21.25], [0.0, 5.98, 21.25], [0.0, 4.78, 22.94], [-1.69, 3.59, 22.94], [-1.69, 2.39, 24.63], [-0.0, 5.98, 24.63], [-0.0, 4.77, 26.33], [-1.69, 3.59, 26.31], [-1.68, 2.4, 27.98], [0.02, 5.96, 28.05], [0.07, 4.74, 29.73], [-1.72, 3.53, 29.74], [-2.44, 3.48, 42.82], [-4.19, 8.33, 42.82], [-0.01, 1.79, 41.23], [0.14, 5.24, 41.23], [-1.62, 8.29, 41.21], [-3.32, 5.9, 41.21], [-4.17, 8.31, 39.63], [-2.45, 3.5, 39.63], [-1.69, 6.56, 38.04], [-4.93, 5.25, 38.04], [0.07, 3.51, 38.04], [1.76, 5.91, 38.04], [-2.49, 3.49, 36.46], [-4.14, 8.31, 36.46], [0.02, 1.87, 34.81], [0.08, 5.17, 34.84], [-1.62, 8.29, 34.87], [-3.3, 5.9, 34.82], [-4.1, 8.42, 33.34], [-2.56, 3.39, 33.28], [-1.75, 6.19, 31.38], [-5.04, 5.54, 31.78], [0.07, 3.58, 31.84], [-1.62, 1.15, 31.28]], "relaxed_positions_A": [[-1.69, 6.9, 8.11], [-3.38, 5.9, 7.58], [-3.38, 9.56, 9.41], [-5.07, 3.61, 9.42], [-1.69, 7.16, 11.13], [-3.38, 5.97, 11.11], [-3.38, 4.78, 12.8], [-1.69, 8.37, 12.8], [-1.69, 7.17, 14.49], [-3.38, 5.98, 14.49], [-3.38, 4.78, 16.18], [-5.07, 3.59, 16.18], [-1.69, 7.17, 17.87], [-3.38, 5.98, 17.87], [-3.38, 9.56, 19.56], [-5.07, 3.59, 19.56], [-1.69, 7.17, 21.25], [-3.38, 5.98, 21.25], [-3.38, 4.78, 22.94], [-5.07, 3.59, 22.94], [-1.69, 7.17, 24.63], [-3.38, 5.98, 24.63], [-3.38, 4.78, 26.31], [-5.07, 3.59, 26.31], [-1.69, 7.17, 27.99], [-3.37, 5.97, 28.0], [-3.39, 4.83, 29.7], [-5.1, 3.67, 29.64], [-5.07, 6.9, 8.11], [-0.0, 1.12, 7.58], [-0.0, 4.78, 9.41], [1.69, 3.61, 9.42], [-5.07, 7.16, 11.13], [0.0, 1.19, 11.11], [0.0, 0.0, 12.8], [1.69, 3.59, 12.8], [1.69, 2.39, 14.49], [0.0, 1.2, 14.49], [0.0, 0.0, 16.18], [1.69, 3.59, 16.18], [-5.07, 7.17, 17.87], [0.0, 1.2, 17.87], [0.0, 4.78, 19.56], [1.69, 3.59, 19.56], [1.69, 2.39, 21.25], [0.0, 1.2, 21.25], [0.0, 0.0, 22.94], [1.69, 3.59, 22.94], [-5.07, 7.17, 24.63], [0.0, 1.2, 24.63], [3.37, 4.77, 26.32], [1.69, 3.57, 26.33], [-5.08, 7.12, 27.98], [-0.03, 1.18, 28.01], [3.32, 4.81, 29.71], [1.73, 3.45, 29.72], [-1.69, 2.12, 8.11], [-0.0, 5.9, 7.58], [-3.38, 4.78, 9.41], [-1.69, 3.61, 9.42], [-1.69, 2.38, 11.13], [0.0, 5.97, 11.11], [0.0, 4.78, 12.8], [-1.69, 3.59, 12.8], [-1.69, 2.39, 14.49], [0.0, 5.98, 14.49], [0.0, 4.78, 16.18], [-1.69, 3.59, 16.18], [-1.69, 2.39, 17.87], [0.0, 5.98, 17.87], [-3.38, 4.78, 19.56], [-1.69, 3.59, 19.56], [-1.69, 2.39, 21.25], [0.0, 5.98, 21.25], [0.0, 4.78, 22.94], [-1.69, 3.59, 22.94], [-1.69, 2.39, 24.63], [0.0, 5.98, 24.63], [0.0, 4.77, 26.33], [-1.69, 3.59, 26.32], [-1.69, 2.39, 27.99], [0.01, 5.96, 28.05], [0.07, 4.73, 29.74], [-1.73, 3.54, 29.76], [-2.39, 3.41, 42.82], [-4.15, 8.26, 42.82], [0.04, 1.72, 41.23], [0.18, 5.17, 41.23], [-1.58, 8.22, 41.22], [-3.27, 5.83, 41.22], [-4.13, 8.24, 39.63], [-2.41, 3.43, 39.64], [-1.65, 6.49, 38.04], [-4.89, 5.18, 38.04], [0.12, 3.44, 38.04], [1.8, 5.84, 38.04], [-2.42, 3.45, 36.46], [-4.11, 8.22, 36.46], [0.0, 1.74, 34.83], [0.21, 5.18, 34.86], [-1.57, 8.23, 34.84], [-3.24, 5.84, 34.82], [-4.06, 8.34, 33.35], [-2.5, 3.38, 33.3], [-1.65, 6.15, 31.37], [-5.04, 5.52, 31.81], [0.11, 3.55, 31.89], [-1.59, 1.14, 31.27]], "largest_force_eV_per_A": 0.079}, "run_times": ["structure search with the learned potential PET-MAD and D3 (108 atoms): 213 s on 16 vCPUs (Intel Xeon).", "r²SCAN+rVV10 potentials and edges of a bulk crystal in our DFT code (2 atoms): 4 s on 16 vCPUs (AMD EPYC).", "HSE06 band edges of a bulk crystal in our DFT code (2 atoms): 8 s on 16 vCPUs (Intel Xeon).", "r²SCAN+rVV10 relaxation of a slab in our DFT code, 7 runs (24 to 108 atoms): 34 to 684 s each on 16 vCPUs (Intel Xeon).", "r²SCAN+rVV10 single point of a slab in our DFT code, 7 runs (24 to 108 atoms): 31 to 575 s each on 16 vCPUs (Intel Xeon)."]}